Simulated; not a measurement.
{"property": "how strain changes a point defect's energies", "host": "wurtzite GaN", "formula": "GaN", "defect": "Al on a site of Ga paired with an interstitial H", "symbol": "Al_Ga–H_i", "method": "Plane-wave PAW DFT, in a supercell of 156 sites with one k-point away from Γ, Gaussian smearing of 0.01 eV and no symmetry, at 0 K and without vibrations, dispersion or spin–orbit coupling. Each charge starts from its own lowest site, structure and spin, which a search of many sites, rebonded shapes and random moves had found in r²SCAN and HSE06, without strain and with an older build. HSE06 relaxed the atoms to 0.005 eV/Å without strain, and to 0.01 at each strain of the series. DD-r²SCAN and r²SCAN each moved the atoms again, without strain. Each method has its own lattice and elastic constants, and its cutoff's middle is 510 eV in HSE06, 570 eV in DD-r²SCAN and 570 eV in r²SCAN. DD-r²SCAN is a dielectric-dependent global hybrid on r²SCAN, whose 18.4% of exact exchange is the inverse of r²SCAN's optical permittivity. G₀W₀ gives only the slope of the host's gap, on r²SCAN's orbitals and lattice and among 6×6×2 k-points, and warned that its gap or screening isn't converged. Each relaxed cell was searched for lower electronic states. A strained one starts from the unstrained structure and magnetic order, so another form may come lower under strain. Dipoles come from the stress less the perfect supercell's, averaged over the defect's own symmetry. Charged formation energies have Kumagai and Oba's correction, with r²SCAN's static permittivity and its slope in the strain. Their dipoles take the band edge's own slope, in place of the program's estimated offset.", "known_error": "Against measurements, and as a share of their mean size, HSE06 missed the volumes of 12 dopants in Si, Ge, GaAs and diamond by 20% on average, the pressure shifts of 16 levels in Si, Ge, GaAs and InP by 19%, and the traceless dipoles of 6 defects in Si and diamond by 26%, with every clear sign right. Most of those levels' shifts are largely the band's own. No other host was checked, and so no oxide or nitride.", "definitions": "Strain and stress are positive in tension. The conventional cell's a lies along x and its b in the plane of x and y, and tensors are listed as xx, yy, zz, yz, xz and xy. The elastic dipole is minus the formation energy's slope in the strain, with the atoms' chemical potentials fixed. The relaxation volume is that energy's slope in the pressure, where 1 Å³ is 6.24 meV/GPa. It's the crystal's change of volume at a fixed number of sites. An atom's listed neighbours are only its nearest, and may leave out bonds that are over about a tenth longer. A charged defect's values depend on where its electrons go, and have the Fermi level tied to the valence band's top unless they name the conduction band. Where a strain splits either edge, dipoles and slopes take its mean, while the series takes the highest valence state and the lowest conduction one. Under biaxial strain the crystal is a film on the named plane with a free face, and under uniaxial stress a bar along the named direction with free sides, both by linear elasticity. Slopes are for the printed orientation under each equivalent plane or direction. The series takes at each sign the one that lowers the energy most, as if the defect could turn. Each charge is oriented and turned by itself, so the difference of two charges' printed slopes needn't be a level's. The values hold only for the printed form and its copies under the host's symmetry. Any form on an unlike site or along an unlike bond (basal instead of along c, or the reverse) wasn't strained, though it can lie close in energy and have slopes of the other sign.", "notes": [], "host_crystal": {"space_group": "P6_3mc", "a_b_c_Å": {"HSE06": [3.185, 3.185, 5.178], "DD-r²SCAN": [3.171, 3.171, 5.157], "r²SCAN": [3.184, 3.184, 5.184]}, "volume_per_atom_Å3": {"HSE06": 11.37, "DD-r²SCAN": 11.23, "r²SCAN": 11.38}, "bulk_modulus_GPa": {"HSE06": 199, "DD-r²SCAN": 209, "r²SCAN": 196}, "elastic_constants_in_HSE06_GPa": {"C11": 368, "C12": 134, "C13": 96, "C33": 402, "C44": 101, "C66": 117}, "band_gap_eV": {"HSE06": 3.22, "DD-r²SCAN": 3.81, "r²SCAN": 2.37}, "gap_under_pressure_meV_per_GPa": {"HSE06": 38.6, "DD-r²SCAN": 37.6, "r²SCAN": 35.7, "G₀W₀": 46.2}, "dipole_to_add_per_unit_charge_for_the_conduction_band_in_HSE06_eV": [5.9, 5.9, 11.2, 0.0, 0.0, 0.0]}, "states": [{"charge": 1, "net_spin_μB": 0, "structure_in_HSE06": {"point_group_within_0.1_Å": "m", "in_words": "One H lies between the sites, with 1 N at 1.01 Å. One Al has 4 N at 1.88 to 1.90 Å, and lies on a site of Ga, which in the perfect crystal has 4 neighbours at a mean 1.95 Å. The host's other largest moves are Ga by 0.73 Å.", "nearest_atoms_Å": ["Al 0.00 0.90 0.73", "H 0.00 -0.90 -0.72", "N 0.00 -0.95 0.28", "N 0.00 0.85 2.60", "N 1.54 1.73 0.04", "N -1.55 1.73 0.03", "Ga 0.00 -1.01 -2.67"]}, "Bader_charges_and_volumes_in_HSE06": "H +0.25 e and 2.9 Å³; Al +2.48 e and 3.8 Å³; the perfect host's Ga +1.69 e and 9.1 Å³; the perfect host's N -1.69 e and 13.7 Å³", "elastic_dipole_eV": {"HSE06": [5.6, 5.8, 7.0, 0.7, 0.0, 0.0], "DD-r²SCAN": [5.9, 6.1, 7.1, 0.6, 0.0, 0.0], "r²SCAN": [5.9, 6.1, 7.2, 0.4, 0.0, 0.0]}, "relaxation_volume_Å3": {"HSE06": 4.9, "DD-r²SCAN": 4.9, "r²SCAN": 5.2}, "relaxation_volume_with_the_Fermi_level_at_the_conduction_band_Å3": {"HSE06": 11.1, "DD-r²SCAN": 10.9, "r²SCAN": 11.0}, "slopes_of_the_formation_energy": {"meV_per_%_of_biaxial_strain": {"(0 0 1)": {"HSE06": -79, "DD-r²SCAN": -86, "r²SCAN": -86}}, "meV_per_%_of_strain_under_uniaxial_stress": {"[1 0 0]": {"HSE06": -26, "DD-r²SCAN": -28, "r²SCAN": -28}, "[1 1 0], [0 1 0]": {"HSE06": -28, "DD-r²SCAN": -30, "r²SCAN": -30}}}}, {"charge": -1, "net_spin_μB": 0, "structure_in_HSE06": {"point_group_within_0.1_Å": "m", "in_words": "One Al has 1 H at 1.76 Å and 4 N at 1.92 to 2.00 Å, and lies 0.16 Å from a site of Ga, which in the perfect crystal has 4 neighbours at a mean 1.95 Å. One H lies between the sites, with 1 Al at 1.76 Å and 2 Ga at 1.84 to 1.85 Å.", "nearest_atoms_Å": ["Al -0.71 -0.41 -0.32", "H 0.71 0.41 0.32", "Ga 0.73 2.14 -0.33", "Ga 2.22 -0.44 -0.33", "N 0.71 -1.48 -1.05", "N -0.93 1.35 -1.05", "N -0.90 -0.52 1.61", "N -2.35 -1.36 -0.95"]}, "Bader_charges_and_volumes_in_HSE06": "Al +2.48 e and 3.8 Å³; H -0.68 e and 5.2 Å³", "elastic_dipole_eV": {"HSE06": [-0.3, 0.3, 6.2, -0.2, -0.3, -0.5], "DD-r²SCAN": [-0.3, 0.3, 6.6, -0.2, -0.3, -0.5], "r²SCAN": [-0.5, 0.0, 6.3, -0.1, -0.2, -0.5]}, "relaxation_volume_Å3": {"HSE06": 1.7, "DD-r²SCAN": 1.7, "r²SCAN": 1.6}, "relaxation_volume_with_the_Fermi_level_at_the_conduction_band_Å3": {"HSE06": -4.5, "DD-r²SCAN": -4.3, "r²SCAN": -4.1}, "slopes_of_the_formation_energy": {"meV_per_%_of_biaxial_strain": {"(0 0 1)": {"HSE06": 30, "DD-r²SCAN": 32, "r²SCAN": 35}}, "meV_per_%_of_strain_under_uniaxial_stress": {"[1 0 0], [1 1 0]": {"HSE06": 14, "DD-r²SCAN": 14, "r²SCAN": 15}, "[0 1 0]": {"HSE06": 3, "DD-r²SCAN": 3, "r²SCAN": 4}}}}], "levels": [{"transition": "(+1/-1)", "above_the_valence_band_eV": {"HSE06": 2.77, "DD-r²SCAN": 2.97, "r²SCAN": 2.16}, "growth_of_its_distance_from_the_valence_band_meV_per_GPa": {"HSE06": -10, "DD-r²SCAN": -10, "r²SCAN": -11}, "growth_of_its_distance_from_the_conduction_band_meV_per_GPa": {"HSE06": 49, "DD-r²SCAN": 48, "r²SCAN": 47}}], "agreement_of_the_methods": "Each of the defect's volumes and slopes has 3 methods. Of the 11 that aren't close to zero, they agree on every sign, and their range is a median 8% of the largest size. They agree on the order of the charges' volumes.", "series_in_HSE06": {"hydrostatic_pressure": {"volume_change_%": [-1.5, 0.0, 1.5], "pressure_GPa": [3.09, 0.0, -2.88], "band_gap_eV": [3.341, 3.225, 3.11], "charge_+1": {"change_in_formation_energy_meV": [92, 0, -90], "the_same_at_the_conduction_band_meV": [208, 0, -205], "mean_distance_from_H_to_its_1_nearest_N_Å": [1.005, 1.006, 1.007], "mean_distance_from_Al_to_its_4_nearest_N_Å": [1.877, 1.887, 1.896]}, "charge_-1": {"change_in_formation_energy_meV": [31, 0, -32], "mean_distance_from_Al_to_its_1_nearest_H_Å": [1.755, 1.762, 1.767], "mean_distance_from_H_to_its_1_nearest_Al_Å": [1.755, 1.762, 1.767]}, "(+1/-1)_above_the_valence_band_eV": [2.801]}, "biaxial_strain_on_(0 0 1)": {"strain_%": [-2.0, -1.0, 0.0, 1.0, 2.0], "stress_GPa": [-9.77, -4.71, 0.0, 4.37, 8.4], "volume_change_per_unit_strain": 1.52, "band_gap_eV": [3.321, 3.282, 3.225, 3.094, 2.944], "rise_of_the_valence_top_beyond_its_mean_slope_meV": [15, 4, 0, 62, 137], "charge_+1": {"change_in_formation_energy_meV": [174, 84, 0, -20, -27], "the_same_at_the_conduction_band_meV": [270, 141, 0, -150, -308], "mean_distance_from_H_to_its_1_nearest_N_Å": [1.005, 1.005, 1.006, 1.007, 1.007], "mean_distance_from_Al_to_its_4_nearest_N_Å": [1.867, 1.877, 1.887, 1.897, 1.908]}, "charge_-1": {"change_in_formation_energy_meV": [-84, -36, 0, -35, -88], "mean_distance_from_Al_to_its_1_nearest_H_Å": [1.742, 1.753, 1.762, 1.771, 1.781], "mean_distance_from_H_to_its_1_nearest_Al_Å": [1.742, 1.753, 1.762, 1.771, 1.781]}}, "uniaxial_stress_along_[1 0 0]_unless_another_is_named": {"strain_%": [-1.0, 0.0, 1.0], "stress_GPa": [-3.15, 0.0, 3.02], "volume_change_per_unit_strain": 0.52, "band_gap_eV": [3.206, 3.225, 3.166], "rise_of_the_valence_top_beyond_its_mean_slope_meV": [39, 0, 36], "charge_+1": {"direction": ["[1 0 0]", null, "[1 1 0]"], "change_in_formation_energy_meV": [64, 0, 7], "the_same_at_the_conduction_band_meV": [45, 0, -52], "mean_distance_from_H_to_its_1_nearest_N_Å": [1.006, 1.006, 1.007], "mean_distance_from_Al_to_its_4_nearest_N_Å": [1.883, 1.887, 1.89]}, "charge_-1": {"direction": ["[1 0 0]", null, "[0 1 0]"], "change_in_formation_energy_meV": [-52, 0, -33], "mean_distance_from_Al_to_its_1_nearest_H_Å": [1.752, 1.762, 1.754], "mean_distance_from_H_to_its_1_nearest_Al_Å": [1.752, 1.762, 1.754]}}}, "run_times": ["HSE06 relaxation and search for lower states of the perfect supercell, in the DFT code (156 atoms): 30 s on one H200.", "HSE06 relaxation and search for lower states, in the DFT code, 2 runs (157 atoms): 31 to 33 s each on one H100.", "HSE06 relaxations and searches for lower states under strain of the perfect supercell, in the DFT code, 4 runs (156 atoms): 46 to 88 s each on one H200.", "HSE06 relaxations and searches for lower states under strain of the perfect supercell, in the DFT code (156 atoms): 52 s on one H100.", "HSE06 relaxations and searches for lower states under strain, in the DFT code, 2 runs (157 atoms): 182 to 184 s each on one H100.", "DD-r²SCAN relaxation and search for lower states of the perfect supercell, in the DFT code (156 atoms): 40 s on one H200.", "DD-r²SCAN relaxation and search for lower states, in the DFT code, 2 runs (157 atoms): 39 to 40 s each on one H100.", "r²SCAN relaxation and search for lower states of the perfect supercell, in the DFT code (156 atoms): 181 s on 8 vCPUs (AMD EPYC).", "r²SCAN relaxation and search for lower states, in the DFT code, 2 runs (157 atoms): 170 to 632 s each on 8 vCPUs (AMD EPYC, Intel Xeon)."]}